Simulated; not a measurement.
{"material": "Pnma Pd₃B(010) on Cmcm Ta₃N₅(001)", "family": "metals on semiconductors and insulators", "design": {"substrate": "Ta3N5", "film": "Pd3B", "fit": 1}, "method": "One abrupt interface between two stoichiometric slabs in vacuum, at 0 K, with the film strained to the substrate. Indices are on the axes of each space group's standard setting. Each crystal was relaxed beforehand in r²SCAN+rVV10 in VASP. The learned potential PET-MAD ranked its faces and endings, and with D3 chose the arrangement, and but for magnetic metals and some other magnets set the film's thinning and inner displacements and each slab's far face, which DFT holds as they are. r²SCAN+rVV10 in our DFT code (PAW, 480 eV, dipole correction) relaxed up to 6 Å on each side of the interface, and the same atoms of each slab alone, for up to three pairs of endings. The values are those of the pair with the highest work of separation less the cost of its two cuts, which is the potential's less what the bare slabs gain in DFT. Band edges are those of the unstrained bulk crystals in HSE06, plus any spin–orbit shift from r²SCAN in VASP, lined up by the atoms' potentials in each slab's middle, and followed to the interface along any field there.", "check_against_measurements": {"summary": "The barriers were compared with published measurements on 249 pairs, whatever face was measured and with a pair's two barriers related by its measured gap, and were 0.45 eV off for electrons and 0.53 for holes (root mean square), with the largest misses on wide gaps. Their differences between two substrates under one metal beat predicting none, though for electrons only narrowly without the gaps of over 5 eV, but those between two metals on one substrate didn't: they were 0.44 eV off against 0.38, though 70% of those measured at 0.2 eV or more had the right sign. The works were compared with those of 62 pairs, mostly from liquid drops on ceramics or glass and then raised by 28% (the median by which the solid metals' calculated surface energies exceed their liquids' measured surface tensions), and were 0.76 J/m² too high on average, most of all on nitrides, SiC and diamond, and their differences were worse than predicting none (1.04 against 0.54 J/m²). The dipole is unchecked. Where two metals' barriers were calculated to differ by 0.65 eV or more, the measured difference was typically a third of that, so a ranking of metals is the calculation's, and may not hold in real contacts. The 25 electron barriers that were calculated at 0.6 eV or less, with 1.5 eV or more for holes, were 0.5 eV too low on average. About a fifth of the library was added after this comparison: most of its magnets, ordered alloys and semimetals, every crystal of over 24 atoms, and those with Pr, Nd or a noble gas. Eleven electron barriers with those metals, seven of them Cr's, were then 0.77 eV off, or 0.43 without Cr on BN, which was 2.2 eV too low. Three more were stopped unfinished.", "properties": {"electron barrier": {"bar": "missed, with an error in a change of substrate of 0.63 eV, against a bar of 0.40 and 1.31 for predicting no change", "least_change_taken_as_resolved": "0.65 eV"}, "hole barrier": {"bar": "missed, with an error in a change of substrate of 0.80 eV, against a bar of 0.40 and 1.71 for predicting no change", "least_change_taken_as_resolved": "0.8 eV"}}, "failed": {"a barrier's change between two metals on one substrate": "an error of 0.44 eV, against a bar of 0.40 and 0.38 for predicting no change", "work of separation": "an error in a change of 1.04 J/m², against a bar of 0.45 and 0.54 for predicting no change"}}, "known_limit": "Against measurements of liquid metals on crystals with a gap, this method's works of separation did worse than predicting no change. They are those of ideal, clean faces, and can be many times the measured ones, above all on diamond, SiC and nitrides. Our DFT code often warns that a k-mesh, which is shifted off Γ, lacks the crystal's symmetry. For 107 bulk crystals with that warning, the HSE06 gaps were within 0.1 eV of VASP's. Its effect on the slabs is untested.", "warnings": ["Nothing tests how far the two crystals would react in time, or whether this interface could be grown. Other faces, endings or oxygen contents can give very different values."], "caution": "Some of these results are doubtful; see the notes after them.", "substrate": {"formula": "Ta3N5", "space_group": "Cmcm", "lattice_lengths_A": [3.874, 10.24, 10.272], "face": "(001)", "cells_in_the_ending": 1, "outer_planes_before_relaxing": "TaN, N at 0.6 Å, TaN at 2.0 Å", "on_the_relaxed_bare_face": "each element's outermost atom lies at a depth of 0.0 Å for N and 0.2 Å for Ta", "hse06_gap_eV": 2.24, "r2scan_rvv10_gap_without_spin_orbit_coupling_eV": 1.58, "spin_orbit_coupling_included": true, "bare_ionisation_energy_eV": 5.39, "bare_electron_affinity_eV": 3.16}, "film": {"formula": "Pd3B", "space_group": "Pnma", "lattice_lengths_A": [5.474, 7.608, 4.852], "face": "(010)", "cells_in_the_ending": 1, "outer_planes_before_relaxing": "Pd₂, Pd₂B₂ at 1.4 Å, Pd₂ at 2.7 Å", "on_the_relaxed_bare_face": "each element's outermost atom lies at a depth of 0.0 Å for Pd and 1.3 Å for B", "note": "The lattice lengths are the unstrained crystal's, and the bare levels the strained film's.", "bare_work_function_eV": 4.37}, "fit": "3 cells of Pd₃B(010) on 4 of Ta₃N₅(001), with [100] along [1-10], in 79.3 Å² and 256 atoms; the film is strained by +0.0% and −0.4% in the plane and +0.5% along its normal", "values": {"electron_barrier_eV": 0.64, "hole_barrier_eV": 1.59, "work_of_separation_J_per_m2": 1.96, "shortest_distance_across_A": 2.12, "interface_dipole_eV": 0.57}, "standard_errors": {}, "definitions": {"electron_barrier_eV": "The substrate's conduction edge less the Fermi level.", "hole_barrier_eV": "The Fermi level less the substrate's valence edge.", "work_of_separation_J_per_m2": "The energy to part the interface into two relaxed slabs, with the film still strained.", "shortest_distance_across_A": "The shortest distance between an atom of the substrate and one of the film.", "interface_dipole_eV": "How far joining raises the film's levels against the substrate's, from where a common vacuum level puts them."}, "search": ["the learned potential PET-MAD, with D3's dispersion, relaxed 32 placings, and has a work of separation of 2.02 J/m² for this one", "Ta₃N₅ ends, before relaxing and in one cell of its face, in TaN, N at 0.6 Å, TaN at 2.0 Å", "Pd₃B ends, before relaxing and in one cell of its face, in Pd₂, Pd₂B₂ at 1.4 Å, Pd₂ at 2.7 Å"], "other_endings": [], "bonding": "shortest distance across 2.12 Å (Pd–N, the film's atom first); contacts within 1.17 times their covalent radii and 0.7 Å of both atoms' shortest: Pd–N 10.1 per nm² at 2.12–2.35 Å, Pd–Ta 7.6 per nm² at 2.58–3.14 Å", "structure": {"cell_A": [[-1.937, 5.12, 0.0], [-13.559, -5.12, 0.0], [0.0, 0.0, 53.76]], "symbols": "Ta N N Ta N N N Ta Ta N N Ta N N N Ta Ta N N Ta N N N Ta Ta N N Ta N N N Ta Ta N N Ta N N N Ta Ta N N Ta N N N Ta Ta N N Ta N N N Ta Ta N N Ta N N N Ta Ta N N Ta N N N Ta Ta N N Ta N N N Ta Ta N N Ta N N N Ta Ta N N Ta N N N Ta Ta N N Ta N N N Ta Ta N N Ta N N N Ta Ta N N Ta N N N Ta Ta N N Ta N N N Ta Ta N N Ta N N N Ta Ta N N Ta N N N Ta Ta N N Ta N N N Ta Ta N N Ta N N N Ta Pd Pd Pd Pd B B Pd Pd Pd Pd Pd Pd B B Pd Pd Pd Pd Pd Pd B B Pd Pd Pd Pd Pd Pd B B Pd Pd Pd Pd Pd Pd B B Pd Pd Pd Pd Pd Pd B B Pd Pd Pd Pd Pd Pd B B Pd Pd Pd Pd Pd Pd B B Pd Pd Pd Pd Pd Pd B B Pd Pd Pd Pd Pd Pd B B Pd Pd Pd Pd Pd Pd B B Pd Pd Pd Pd Pd Pd B B Pd Pd", "substrate_atoms": 160, "positions_from_the_learned_potential_A": [[-7.75, 1.46, 7.03], [-9.69, 2.02, 6.77], [-7.75, -0.3, 7.49], [-7.75, -1.88, 8.59], [-7.75, 2.51, 8.7], [-7.75, -0.46, 10.1], [-9.69, 1.99, 10.51], [-7.75, 1.38, 10.7], [-7.75, -1.37, 11.92], [-5.81, -1.96, 12.06], [-7.75, 0.48, 12.52], [-7.75, 2.02, 13.87], [-7.75, -2.43, 13.87], [-7.75, 0.48, 15.21], [-5.81, -1.96, 15.68], [-7.75, -1.37, 15.82], [-7.75, 1.37, 17.05], [-9.69, 1.96, 17.19], [-7.75, -0.48, 17.66], [-7.75, -2.02, 19.0], [-7.75, 2.43, 19.0], [-7.75, -0.48, 20.35], [-9.69, 1.96, 20.81], [-7.75, 1.37, 20.95], [-7.75, -1.37, 22.19], [-5.81, -1.96, 22.33], [-7.75, 0.48, 22.79], [-7.75, 2.02, 24.14], [-7.75, -2.43, 24.14], [-7.75, 0.48, 25.48], [-5.81, -1.96, 25.95], [-7.75, -1.37, 26.09], [-7.76, 1.38, 27.31], [-9.67, 1.98, 27.49], [-7.73, -0.46, 27.91], [-7.76, -1.87, 29.41], [-7.77, 2.51, 29.37], [-7.85, -0.31, 30.56], [-9.78, 2.02, 31.15], [-7.85, 1.43, 31.12], [-3.88, 1.46, 7.03], [-5.81, 2.02, 6.77], [-3.88, -0.3, 7.49], [-5.81, 3.24, 8.59], [-3.87, 2.51, 8.7], [-3.87, -0.46, 10.1], [-5.81, 1.99, 10.51], [-3.87, 1.38, 10.7], [-3.87, -1.37, 11.92], [-3.87, 3.16, 12.06], [-3.87, 0.48, 12.52], [-3.87, 2.02, 13.87], [-5.81, 2.69, 13.87], [-3.87, 0.48, 15.21], [-3.87, 3.16, 15.68], [-3.87, -1.37, 15.82], [-3.87, 1.37, 17.05], [-5.81, 1.96, 17.19], [-3.87, -0.48, 17.66], [-5.81, 3.1, 19.0], [-3.87, 2.43, 19.0], [-3.87, -0.48, 20.35], [-5.81, 1.96, 20.81], [-3.87, 1.37, 20.95], [-3.87, -1.37, 22.19], [-3.87, 3.16, 22.33], [-3.87, 0.48, 22.79], [-3.87, 2.02, 24.14], [-5.81, 2.69, 24.14], [-3.87, 0.48, 25.48], [-3.87, 3.16, 25.95], [-3.87, -1.37, 26.09], [-3.87, 1.36, 27.33], [-5.81, 1.99, 27.54], [-3.87, -0.48, 27.94], [-5.81, 3.14, 29.39], [-3.86, 2.44, 29.39], [-3.86, -0.38, 30.56], [-5.81, 1.97, 31.22], [-3.82, 1.37, 31.15], [-13.56, -3.66, 7.03], [-1.94, 2.02, 6.77], [-1.94, 4.82, 7.49], [-1.94, 3.24, 8.59], [-13.56, -2.61, 8.7], [-1.94, 4.66, 10.1], [-1.94, 1.99, 10.51], [-13.56, -3.74, 10.7], [-1.94, 3.75, 11.92], [-13.56, -1.96, 12.06], [-13.56, -4.64, 12.52], [-13.56, -3.1, 13.87], [-1.94, 2.69, 13.87], [-13.56, -4.64, 15.21], [-13.56, -1.96, 15.68], [-1.94, 3.75, 15.82], [-13.56, -3.75, 17.05], [-1.94, 1.96, 17.19], [-1.94, 4.64, 17.66], [-1.94, 3.1, 19.0], [-13.56, -2.69, 19.0], [-1.94, 4.64, 20.35], [-1.94, 1.96, 20.81], [-13.56, -3.75, 20.95], [-1.94, 3.75, 22.19], [-13.56, -1.96, 22.33], [-13.56, -4.64, 22.79], [-13.56, -3.1, 24.14], [-1.94, 2.69, 24.14], [-13.56, -4.64, 25.48], [-13.56, -1.96, 25.95], [-1.94, 3.75, 26.09], [-13.57, -3.76, 27.3], [-1.95, 1.97, 27.5], [-1.97, 4.64, 27.93], [-1.92, 3.13, 29.38], [-13.53, -2.69, 29.24], [-15.25, -0.45, 30.6], [-1.86, 1.87, 31.09], [-13.44, -3.74, 30.95], [-11.62, 1.46, 7.03], [-11.63, -3.1, 6.77], [-11.62, -0.3, 7.49], [-11.62, -1.88, 8.59], [-9.69, -2.61, 8.7], [-11.62, -0.46, 10.1], [-11.62, -3.13, 10.51], [-11.62, 1.38, 10.7], [-11.62, -1.37, 11.92], [-9.69, -1.96, 12.06], [-11.62, 0.48, 12.52], [-9.69, -3.1, 13.87], [-11.62, -2.43, 13.87], [-11.62, 0.48, 15.21], [-9.69, -1.96, 15.68], [-11.62, -1.37, 15.82], [-11.62, 1.37, 17.05], [-11.62, -3.16, 17.19], [-11.62, -0.48, 17.66], [-11.62, -2.02, 19.0], [-9.69, -2.69, 19.0], [-11.62, -0.48, 20.35], [-11.62, -3.16, 20.81], [-11.62, 1.37, 20.95], [-11.62, -1.37, 22.19], [-9.69, -1.96, 22.33], [-11.62, 0.48, 22.79], [-9.69, -3.1, 24.14], [-11.62, -2.43, 24.14], [-11.62, 0.48, 25.48], [-9.69, -1.96, 25.95], [-11.62, -1.37, 26.09], [-11.59, 1.4, 27.28], [-11.62, -3.14, 27.46], [-11.6, -0.45, 27.88], [-11.62, -1.93, 29.24], [-9.69, -2.6, 29.25], [-11.72, -0.33, 30.39], [-11.61, -2.98, 31.16], [-9.77, -3.68, 30.97], [-7.54, -1.94, 46.99], [-7.81, 0.88, 46.99], [-9.55, -3.56, 45.75], [-9.75, -0.71, 45.75], [-6.76, -0.47, 45.68], [-9.37, 1.47, 45.68], [-7.81, 0.82, 44.31], [-7.49, -1.99, 44.31], [-10.03, -2.1, 43.27], [-10.35, 0.71, 43.27], [-8.27, 2.3, 41.9], [-8.12, -0.58, 41.9], [-11.09, -0.82, 41.9], [-8.47, -2.76, 41.9], [-10.33, 0.69, 40.54], [-10.02, -2.12, 40.54], [-7.49, -1.99, 39.44], [-7.79, 0.82, 39.44], [-9.55, -3.6, 38.08], [-9.7, -0.72, 38.08], [-6.72, -0.48, 38.08], [-9.34, 1.46, 38.08], [-7.73, 0.83, 36.73], [-7.56, -2.02, 36.71], [-10.06, -2.19, 35.38], [-10.26, 0.64, 35.7], [-7.97, 2.42, 34.0], [-8.25, -0.66, 34.07], [-10.95, -0.69, 34.24], [-8.05, -2.6, 34.73], [-10.17, 1.18, 33.11], [-11.56, -1.16, 32.32], [-12.06, -3.65, 46.99], [-12.33, -0.82, 46.99], [-0.51, -0.15, 45.75], [-14.27, -2.42, 45.75], [-11.28, -2.17, 45.68], [-13.89, -0.23, 45.68], [-12.33, -0.89, 44.31], [-12.01, -3.69, 44.31], [-0.99, 1.32, 43.27], [-14.87, -1.0, 43.27], [-12.78, 0.59, 41.9], [-12.64, -2.28, 41.9], [-2.05, 2.59, 41.9], [-12.99, -4.47, 41.9], [-14.85, -1.02, 40.54], [-0.98, 1.3, 40.54], [-12.01, -3.7, 39.44], [-12.31, -0.89, 39.44], [-0.51, -0.19, 38.08], [-14.22, -2.43, 38.08], [-11.24, -2.19, 38.08], [-13.86, -0.25, 38.08], [-12.28, -0.94, 36.71], [-11.94, -3.74, 36.71], [-0.97, 1.21, 35.73], [-14.75, -1.01, 35.5], [-12.73, 0.53, 34.18], [-12.63, -2.43, 34.33], [-2.32, 2.52, 34.75], [-13.08, -4.45, 34.19], [-14.84, -0.78, 32.76], [-1.32, 1.5, 33.13], [-3.02, -0.24, 46.99], [-3.29, 2.59, 46.99], [-5.03, -1.86, 45.75], [-5.23, 1.0, 45.75], [-2.24, 1.24, 45.68], [-4.85, 3.18, 45.68], [-3.29, 2.52, 44.31], [-2.97, -0.28, 44.31], [-5.51, -0.39, 43.27], [-5.83, 2.41, 43.27], [-3.75, 4.0, 41.9], [-3.6, 1.13, 41.9], [-6.57, 0.89, 41.9], [-3.95, -1.05, 41.9], [-5.81, 2.39, 40.54], [-5.5, -0.41, 40.54], [-2.97, -0.28, 39.44], [-3.27, 2.52, 39.44], [-5.03, -1.89, 38.08], [-5.18, 0.98, 38.08], [-2.2, 1.23, 38.08], [-4.82, 3.17, 38.08], [-3.21, 2.51, 36.72], [-3.01, -0.33, 36.7], [-5.57, -0.52, 35.59], [-5.7, 2.36, 35.58], [-3.65, 4.0, 34.21], [-3.75, 1.09, 34.11], [-6.92, 0.81, 34.76], [-3.79, -0.97, 34.58], [-3.97, -1.34, 32.55], [-6.07, 0.49, 32.92]], "relaxed_positions_A": [[-7.75, 1.46, 7.03], [-9.69, 2.02, 6.77], [-7.75, -0.3, 7.49], [-7.75, -1.88, 8.59], [-7.75, 2.51, 8.7], [-7.75, -0.46, 10.1], [-9.69, 1.99, 10.51], [-7.75, 1.38, 10.7], [-7.75, -1.37, 11.92], [-5.81, -1.96, 12.06], [-7.75, 0.48, 12.52], [-7.75, 2.02, 13.87], [-7.75, -2.43, 13.87], [-7.75, 0.48, 15.21], [-5.81, -1.96, 15.68], [-7.75, -1.37, 15.82], [-7.75, 1.37, 17.05], [-9.69, 1.96, 17.19], [-7.75, -0.48, 17.66], [-7.75, -2.02, 19.0], [-7.75, 2.43, 19.0], [-7.75, -0.48, 20.35], [-9.69, 1.96, 20.81], [-7.75, 1.37, 20.95], [-7.75, -1.37, 22.19], [-5.81, -1.96, 22.33], [-7.75, 0.48, 22.79], [-7.75, 2.02, 24.14], [-7.75, -2.43, 24.14], [-7.75, 0.48, 25.48], [-5.81, -1.96, 25.95], [-7.75, -1.37, 26.09], [-7.75, 1.39, 27.31], [-9.68, 1.97, 27.48], [-7.74, -0.47, 27.91], [-7.76, -1.88, 29.39], [-7.76, 2.49, 29.34], [-7.86, -0.35, 30.57], [-9.76, 2.01, 31.13], [-7.84, 1.4, 31.1], [-3.88, 1.46, 7.03], [-5.81, 2.02, 6.77], [-3.88, -0.3, 7.49], [-5.81, 3.24, 8.59], [-3.87, 2.51, 8.7], [-3.87, -0.46, 10.1], [-5.81, 1.99, 10.51], [-3.87, 1.38, 10.7], [-3.87, -1.37, 11.92], [-3.87, 3.16, 12.06], [-3.87, 0.48, 12.52], [-3.87, 2.02, 13.87], [-5.81, 2.69, 13.87], [-3.87, 0.48, 15.21], [-3.87, 3.16, 15.68], [-3.87, -1.37, 15.82], [-3.87, 1.37, 17.05], [-5.81, 1.96, 17.19], [-3.87, -0.48, 17.66], [-5.81, 3.1, 19.0], [-3.87, 2.43, 19.0], [-3.87, -0.48, 20.35], [-5.81, 1.96, 20.81], [-3.87, 1.37, 20.95], [-3.87, -1.37, 22.19], [-3.87, 3.16, 22.33], [-3.87, 0.48, 22.79], [-3.87, 2.02, 24.14], [-5.81, 2.69, 24.14], [-3.87, 0.48, 25.48], [-3.87, 3.16, 25.95], [-3.87, -1.37, 26.09], [-3.88, 1.37, 27.32], [-5.81, 1.98, 27.52], [-3.87, -0.48, 27.94], [-5.8, 3.15, 29.37], [-3.86, 2.43, 29.35], [-3.82, -0.39, 30.58], [-5.8, 1.94, 31.17], [-3.82, 1.36, 31.16], [-13.56, -3.66, 7.03], [-1.94, 2.02, 6.77], [-1.94, 4.82, 7.49], [-1.94, 3.24, 8.59], [-13.56, -2.61, 8.7], [-1.94, 4.66, 10.1], [-1.94, 1.99, 10.51], [-13.56, -3.74, 10.7], [-1.94, 3.75, 11.92], [-13.56, -1.96, 12.06], [-13.56, -4.64, 12.52], [-13.56, -3.1, 13.87], [-1.94, 2.69, 13.87], [-13.56, -4.64, 15.21], [-13.56, -1.96, 15.68], [-1.94, 3.75, 15.82], [-13.56, -3.75, 17.05], [-1.94, 1.96, 17.19], [-1.94, 4.64, 17.66], [-1.94, 3.1, 19.0], [-13.56, -2.69, 19.0], [-1.94, 4.64, 20.35], [-1.94, 1.96, 20.81], [-13.56, -3.75, 20.95], [-1.94, 3.75, 22.19], [-13.56, -1.96, 22.33], [-13.56, -4.64, 22.79], [-13.56, -3.1, 24.14], [-1.94, 2.69, 24.14], [-13.56, -4.64, 25.48], [-13.56, -1.96, 25.95], [-1.94, 3.75, 26.09], [-13.57, -3.75, 27.3], [-1.94, 1.97, 27.49], [-1.96, 4.64, 27.94], [-1.93, 3.15, 29.36], [-13.54, -2.68, 29.24], [-15.26, -0.45, 30.63], [-1.87, 1.9, 31.09], [-13.44, -3.74, 30.96], [-11.62, 1.46, 7.03], [-11.63, -3.1, 6.77], [-11.62, -0.3, 7.49], [-11.62, -1.88, 8.59], [-9.69, -2.61, 8.7], [-11.62, -0.46, 10.1], [-11.62, -3.13, 10.51], [-11.62, 1.38, 10.7], [-11.62, -1.37, 11.92], [-9.69, -1.96, 12.06], [-11.62, 0.48, 12.52], [-9.69, -3.1, 13.87], [-11.62, -2.43, 13.87], [-11.62, 0.48, 15.21], [-9.69, -1.96, 15.68], [-11.62, -1.37, 15.82], [-11.62, 1.37, 17.05], [-11.62, -3.16, 17.19], [-11.62, -0.48, 17.66], [-11.62, -2.02, 19.0], [-9.69, -2.69, 19.0], [-11.62, -0.48, 20.35], [-11.62, -3.16, 20.81], [-11.62, 1.37, 20.95], [-11.62, -1.37, 22.19], [-9.69, -1.96, 22.33], [-11.62, 0.48, 22.79], [-9.69, -3.1, 24.14], [-11.62, -2.43, 24.14], [-11.62, 0.48, 25.48], [-9.69, -1.96, 25.95], [-11.62, -1.37, 26.09], [-11.6, 1.41, 27.28], [-11.62, -3.14, 27.45], [-11.62, -0.45, 27.88], [-11.62, -1.9, 29.23], [-9.7, -2.62, 29.25], [-11.69, -0.32, 30.42], [-11.62, -2.98, 31.16], [-9.76, -3.67, 30.98], [-7.54, -1.98, 47.0], [-7.81, 0.85, 47.0], [-9.55, -3.6, 45.76], [-9.75, -0.75, 45.76], [-6.76, -0.5, 45.7], [-9.37, 1.44, 45.69], [-7.81, 0.78, 44.32], [-7.49, -2.02, 44.32], [-10.03, -2.13, 43.28], [-10.35, 0.67, 43.28], [-8.27, 2.26, 41.91], [-8.12, -0.61, 41.91], [-11.09, -0.86, 41.91], [-8.47, -2.8, 41.91], [-10.33, 0.65, 40.55], [-10.02, -2.15, 40.55], [-7.49, -2.02, 39.46], [-7.79, 0.78, 39.45], [-9.55, -3.64, 38.09], [-9.7, -0.76, 38.09], [-6.73, -0.52, 38.09], [-9.34, 1.43, 38.09], [-7.75, 0.79, 36.74], [-7.55, -2.06, 36.71], [-10.05, -2.19, 35.42], [-10.29, 0.61, 35.68], [-8.01, 2.47, 34.05], [-8.24, -0.65, 34.07], [-11.09, -0.76, 34.31], [-8.09, -2.63, 34.71], [-10.17, 1.16, 33.09], [-11.58, -1.18, 32.35], [-12.06, -3.68, 47.0], [-12.33, -0.86, 47.0], [-0.51, -0.18, 45.76], [-14.27, -2.45, 45.76], [-11.28, -2.21, 45.7], [-13.89, -0.27, 45.69], [-12.33, -0.93, 44.32], [-12.01, -3.73, 44.32], [-0.99, 1.28, 43.28], [-14.87, -1.03, 43.28], [-12.79, 0.56, 41.91], [-12.64, -2.32, 41.91], [-2.05, 2.56, 41.91], [-12.99, -4.5, 41.91], [-14.85, -1.05, 40.55], [-0.98, 1.26, 40.55], [-12.01, -3.73, 39.46], [-12.31, -0.93, 39.45], [-0.51, -0.22, 38.09], [-14.22, -2.47, 38.09], [-11.25, -2.22, 38.09], [-13.86, -0.28, 38.09], [-12.28, -0.94, 36.73], [-11.96, -3.74, 36.73], [-0.96, 1.2, 35.71], [-14.78, -1.0, 35.54], [-12.76, 0.57, 34.18], [-12.68, -2.41, 34.36], [-2.29, 2.54, 34.73], [-13.03, -4.47, 34.17], [-14.86, -0.83, 32.77], [-1.31, 1.49, 33.11], [-3.02, -0.27, 47.0], [-3.29, 2.55, 47.0], [-5.03, -1.89, 45.76], [-5.23, 0.96, 45.76], [-2.24, 1.2, 45.7], [-4.85, 3.14, 45.69], [-3.29, 2.49, 44.32], [-2.97, -0.31, 44.32], [-5.51, -0.42, 43.28], [-5.83, 2.38, 43.28], [-3.75, 3.97, 41.91], [-3.6, 1.1, 41.91], [-6.57, 0.85, 41.91], [-3.95, -1.09, 41.91], [-5.81, 2.36, 40.55], [-5.5, -0.45, 40.55], [-2.97, -0.32, 39.46], [-3.27, 2.49, 39.45], [-5.03, -1.93, 38.09], [-5.18, 0.95, 38.09], [-2.21, 1.19, 38.09], [-4.82, 3.13, 38.09], [-3.22, 2.49, 36.72], [-2.99, -0.35, 36.71], [-5.56, -0.49, 35.64], [-5.73, 2.36, 35.6], [-3.68, 3.99, 34.21], [-3.7, 1.07, 34.17], [-6.96, 0.82, 34.79], [-3.82, -0.98, 34.58], [-4.07, -1.31, 32.58], [-6.08, 0.72, 32.97]], "largest_force_eV_per_A": 0.046}, "notes_on_the_results": {"warnings": ["The joined cell has rearranged, moving an atom of Pd in Pd₃B by 1.9 Å, and another search could end elsewhere.", "The crystals have begun to react or mix, and the values include that. These atoms have lost at least half of their shortest bonds to their own crystal, and are bonded to the other: 3 Pd of Pd₃B (from B to N)."]}, "run_times": ["structure search with the learned potential PET-MAD and D3 (256 atoms): 460 s on 16 vCPUs (Intel Xeon).", "r²SCAN+rVV10 potentials and edges of a bulk crystal in our DFT code (16 atoms): 6 s on 16 vCPUs (AMD EPYC).", "HSE06 band edges of a bulk crystal in our DFT code (16 atoms): 13 s on 16 vCPUs (AMD EPYC).", "r²SCAN+rVV10 relaxation of a slab in our DFT code, 3 runs (96 to 256 atoms): 213 to 2,001 s each on 16 vCPUs (Intel Xeon).", "r²SCAN+rVV10 single point of a slab in our DFT code (256 atoms): 242 s on 60 vCPUs (AMD EPYC).", "r²SCAN+rVV10 single point of a slab in our DFT code, 2 runs (96 to 160 atoms): 162 to 299 s each on 16 vCPUs (Intel Xeon)."]}